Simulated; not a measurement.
{"material": "R-3m RbHoO₂(10-14) on F-43m GaSb(110)", "family": "junctions of semiconductors and insulators", "design": {"substrate": "GaSb", "film": "RbHoO2", "fit": 1}, "method": "One abrupt interface between two stoichiometric slabs in vacuum, at 0 K, with the film strained to the substrate. Indices are on the axes of each space group's standard setting. Each crystal was relaxed beforehand in r²SCAN+rVV10 in VASP. The learned potential PET-MAD ranked its faces and endings, and with D3 chose the arrangement, and but for magnetic metals and some other magnets set the film's thinning and inner displacements and each slab's far face, which DFT holds as they are. r²SCAN+rVV10 in our DFT code (PAW, 480 eV, dipole correction) relaxed up to 6 Å on each side of the interface, and the same atoms of each slab alone, for up to three pairs of endings. The values are those of the pair with the highest work of separation less the cost of its two cuts, which is the potential's less what the bare slabs gain in DFT. Band edges are those of the unstrained bulk crystals in HSE06, plus any spin–orbit shift from r²SCAN in VASP, lined up by the atoms' potentials in each slab's middle, and followed to the interface along any field there.", "check_against_measurements": {"summary": "The valence offsets were compared with published measurements on 103 pairs, whatever face was measured, and the conduction offsets on 40, many of them derived from measured gaps. They were 0.91 and 0.93 eV off (root mean square). Half of the valence offsets were within 0.38 eV, but 19 missed by over 1 eV, and the worst by 3.9 eV. Sorted afterwards, those with a face that is said to be made neutral by a partly filled plane, or with a warning of a field, did no better than predicting no change, and those with a gap of over 6 eV were about 1.2 eV off. The work and the dipole are unchecked. About a fifth of the library was added after this comparison: most of its magnets, ordered alloys and semimetals, every crystal of over 24 atoms, and those with Pr, Nd or a noble gas.", "properties": {"valence offset": {"bar": "missed, with a mean error in a change of 0.92 eV, against a bar of 0.35 and 1.76 for predicting no change", "least_change_taken_as_resolved": "0.95 eV"}, "conduction offset": {"bar": "missed, with a mean error in a change of 0.70 eV, against a bar of 0.35 and 1.42 for predicting no change", "least_change_taken_as_resolved": "0.95 eV"}}}, "known_limit": "Where our DFT code holds a lanthanide's 4f shell in the core, it uses pslibrary's PAW files with an added f projector. That projector was set by agreement with VASP, so a repeat in VASP isn't wholly independent. Our DFT code often warns that a k-mesh, which is shifted off Γ, lacks the crystal's symmetry. For 107 bulk crystals with that warning, the HSE06 gaps were within 0.1 eV of VASP's. Its effect on the slabs is untested.", "warnings": ["The 4f electrons of Ho are held in the core, as for a trivalent atom, by pslibrary's PAW files with an added f projector that was set by agreement with VASP.", "Nothing tests how far the two crystals would react in time, or whether this interface could be grown. Other faces, endings or oxygen contents can give very different values."], "substrate": {"formula": "GaSb", "space_group": "F-43m", "lattice_lengths_A": [6.11, 6.11, 6.11], "face": "(110)", "cells_in_the_ending": 1, "outer_planes_before_relaxing": "GaSb, GaSb at 2.2 Å", "on_the_relaxed_bare_face": "each element's outermost atom lies at a depth of 0.0 Å for Sb and 0.8 Å for Ga", "hse06_gap_eV": 0.61, "r2scan_rvv10_gap_without_spin_orbit_coupling_eV": 0.49, "spin_orbit_coupling_included": true, "bare_ionisation_energy_eV": 4.57, "bare_electron_affinity_eV": 3.95}, "film": {"formula": "RbHoO2", "space_group": "R-3m", "lattice_lengths_A": [3.446, 3.446, 19.424], "face": "(10-14)", "cells_in_the_ending": 1, "outer_planes_before_relaxing": "RbHoO, O at 0.5 Å, RbHoO at 2.7 Å", "on_the_relaxed_bare_face": "each element's outermost atom lies at a depth of 0.0 Å for Rb, 0.3 Å for O and 0.5 Å for Ho", "note": "The lattice lengths are the unstrained crystal's, and the bare levels the strained film's.", "hse06_gap_eV": 5.06, "r2scan_rvv10_gap_without_spin_orbit_coupling_eV": 4.07, "spin_orbit_coupling_included": true, "bare_ionisation_energy_eV": 4.71, "bare_electron_affinity_eV": -0.35}, "fit": "3 cells of RbHoO₂(10-14) on 3 of GaSb(110), with [20-2-1] along [1-1-2], in 79.2 Å² and 162 atoms; the film is strained by +2.4% and −1.5% in the plane and +0.2% along its normal", "values": {"valence_offset_eV": -2.36, "conduction_offset_eV": 2.09, "work_of_separation_J_per_m2": 0.5, "shortest_distance_across_A": 1.87, "interface_dipole_eV": -2.21, "alignment": "straddling (type I), with the lower conduction edge in GaSb and the higher valence edge in GaSb"}, "standard_errors": {}, "definitions": {"valence_offset_eV": "The film's valence edge less the substrate's.", "conduction_offset_eV": "The film's conduction edge less the substrate's.", "work_of_separation_J_per_m2": "The energy to part the interface into two relaxed slabs, with the film still strained.", "shortest_distance_across_A": "The shortest distance between an atom of the substrate and one of the film.", "interface_dipole_eV": "How far joining raises the film's levels against the substrate's, from where a common vacuum level puts them."}, "search": ["the learned potential PET-MAD, with D3's dispersion, relaxed 32 placings, and has a work of separation of 0.51 J/m² for this one", "GaSb ends, before relaxing and in one cell of its face, in GaSb, GaSb at 2.2 Å", "RbHoO₂ ends, before relaxing and in one cell of its face, in RbHoO, O at 0.5 Å, RbHoO at 2.7 Å", "the potential has no spin, and was given Y in place of Ho"], "other_endings": [], "bonding": "shortest distance across 1.87 Å (O–Ga, the film's atom first); contacts within 1.17 times their covalent radii and 0.7 Å of both atoms' shortest: O–Ga 1.3 per nm² at 1.87 Å, Rb–Sb 3.8 per nm² at 3.41–3.99 Å, Ho–Sb 2.5 per nm² at 3.64–3.66 Å, Rb–Ga 1.3 per nm² at 3.81 Å", "structure": {"cell_A": [[4.32, 6.11, 0.0], [-8.64, 6.11, 0.0], [0.0, 0.0, 57.6]], "symbols": "Ga Sb Ga Sb Ga Sb Ga Sb Ga Sb Ga Sb Ga Sb Ga Sb Ga Sb Ga Sb Ga Sb Ga Sb Ga Sb Ga Sb Ga Sb Ga Sb Ga Sb Ga Sb Ga Sb Ga Sb Ga Sb Ga Sb Ga Sb Ga Sb Ga Sb Ga Sb Ga Sb Ga Sb Ga Sb Ga Sb Ga Sb Ga Sb Ga Sb O Rb Ho O O Rb Ho O O Rb Ho O O Rb Ho O O Rb Ho O O Rb Ho O O Rb Ho O O Rb Ho O O Rb Ho O O Rb Ho O O Rb Ho O O Rb Ho O O Rb Ho O O Rb Ho O O Rb Ho O O Rb Ho O O Rb Ho O O Rb Ho O O Rb Ho O O Rb Ho O O Rb Ho O O Rb Ho O O Rb Ho O O Rb Ho O", "substrate_atoms": 66, "positions_from_the_learned_potential_A": [[-0.01, 6.57, 7.88], [-2.17, 7.85, 7.1], [-2.16, 9.14, 9.44], [-4.32, 4.57, 9.57], [-4.32, 6.12, 11.71], [-2.16, 7.66, 11.67], [-2.16, 9.16, 13.85], [-4.32, 10.69, 13.85], [-4.32, 6.11, 16.01], [-2.16, 7.64, 16.01], [-2.16, 9.16, 18.17], [-4.32, 10.69, 18.17], [-4.32, 6.11, 20.34], [-2.16, 7.64, 20.34], [-2.16, 9.16, 22.5], [-4.32, 10.69, 22.5], [-4.33, 6.1, 24.65], [-2.18, 7.65, 24.66], [-2.24, 9.17, 26.84], [-4.33, 10.78, 27.01], [-4.35, 6.49, 28.33], [-2.22, 7.77, 29.14], [-4.33, 6.57, 7.88], [-6.49, 7.85, 7.1], [-6.48, 9.14, 9.44], [-4.32, 10.68, 9.57], [0.0, 0.01, 11.71], [-6.48, 7.66, 11.67], [-6.48, 9.16, 13.85], [0.0, 4.58, 13.85], [0.0, 0.0, 16.01], [-6.48, 7.64, 16.01], [2.16, 3.05, 18.17], [0.0, 4.58, 18.17], [0.0, 0.0, 20.34], [-6.48, 7.64, 20.34], [-6.48, 9.16, 22.5], [0.0, 4.58, 22.5], [-4.3, 12.18, 24.73], [-6.48, 7.65, 24.65], [2.19, 3.1, 26.78], [-0.03, 4.56, 26.78], [-8.54, 6.18, 29.34], [-6.44, 7.85, 29.0], [-0.01, 0.46, 7.88], [-2.17, 1.74, 7.1], [-2.16, 3.03, 9.44], [0.0, 4.57, 9.57], [0.0, 6.12, 11.71], [-2.16, 1.55, 11.67], [-2.16, 3.05, 13.85], [-4.32, 4.58, 13.85], [0.0, 6.11, 16.01], [2.16, 7.64, 16.01], [-2.16, 3.05, 18.17], [-4.32, 4.58, 18.17], [0.0, 6.11, 20.34], [2.16, 7.64, 20.34], [-2.16, 3.05, 22.5], [-4.32, 4.58, 22.5], [-0.02, 6.12, 24.64], [2.17, 7.6, 24.62], [-2.13, 2.89, 26.83], [-4.3, 4.46, 26.74], [0.02, 6.55, 28.47], [-2.17, 1.72, 29.2], [-0.22, 1.77, 50.19], [1.31, 7.0, 50.5], [-0.88, 3.9, 49.92], [1.46, 4.15, 49.8], [-0.79, 4.03, 47.75], [-0.69, 1.11, 47.54], [1.54, 4.26, 47.53], [0.92, 6.44, 47.23], [1.54, 4.25, 45.2], [-1.22, 3.43, 44.93], [0.94, 6.48, 44.93], [3.22, 6.67, 44.67], [0.99, 6.53, 42.65], [1.11, 3.66, 42.39], [3.27, 6.72, 42.39], [-1.65, 2.84, 42.12], [3.32, 6.77, 40.1], [0.56, 5.94, 39.84], [-1.6, 2.88, 39.84], [0.68, 3.07, 39.57], [-1.56, 2.93, 37.55], [2.89, 6.18, 37.29], [0.72, 3.12, 37.29], [0.12, 5.35, 37.03], [0.74, 3.15, 34.99], [-2.0, 2.37, 34.73], [0.12, 5.35, 34.7], [2.47, 5.56, 34.4], [0.17, 5.41, 32.4], [-2.55, 4.65, 31.49], [-0.34, 7.72, 32.26], [1.89, 7.75, 32.22], [-5.98, 5.84, 50.19], [-4.45, 11.07, 50.5], [-6.64, 7.98, 49.92], [-4.3, 8.23, 49.8], [-6.55, 8.1, 47.75], [-6.45, 5.19, 47.54], [-4.22, 8.33, 47.53], [-4.84, 10.51, 47.23], [-4.22, 8.33, 45.2], [-6.98, 7.5, 44.93], [-4.82, 10.56, 44.93], [-2.54, 10.74, 44.67], [-4.77, 10.6, 42.65], [-4.65, 7.74, 42.39], [-2.49, 10.79, 42.39], [-7.41, 6.91, 42.12], [-2.44, 10.84, 40.1], [-5.2, 10.01, 39.84], [-7.36, 6.96, 39.84], [-5.08, 7.15, 39.57], [-7.32, 7.0, 37.55], [-2.87, 10.25, 37.29], [-5.04, 7.2, 37.29], [-5.64, 9.42, 37.03], [-5.02, 7.22, 34.99], [-7.74, 6.46, 34.61], [-5.61, 9.44, 34.69], [-3.31, 9.67, 34.35], [-5.56, 9.51, 32.48], [0.29, 2.66, 31.85], [2.38, 5.6, 32.19], [-4.12, 11.67, 31.12], [-3.1, 3.81, 50.19], [-1.57, 9.03, 50.5], [-3.76, 5.94, 49.92], [-1.42, 6.19, 49.8], [-3.67, 6.07, 47.75], [-3.57, 3.15, 47.54], [-1.34, 6.29, 47.53], [-1.96, 8.48, 47.23], [-1.34, 6.29, 45.2], [-4.1, 5.46, 44.93], [-1.94, 8.52, 44.93], [0.34, 8.71, 44.67], [-1.89, 8.56, 42.65], [-1.77, 5.7, 42.39], [0.39, 8.76, 42.39], [-4.53, 4.87, 42.12], [0.44, 8.8, 40.1], [-2.32, 7.97, 39.84], [-4.48, 4.92, 39.84], [-2.2, 5.11, 39.57], [-4.44, 4.97, 37.55], [0.01, 8.21, 37.29], [-2.16, 5.16, 37.29], [-2.76, 7.38, 37.03], [-2.13, 5.2, 35.01], [-4.83, 4.37, 34.68], [-2.74, 7.38, 34.71], [-0.45, 7.58, 34.45], [-2.71, 7.44, 32.47], [-5.38, 6.6, 31.98], [-3.25, 9.55, 32.12], [-1.05, 9.83, 32.08]], "relaxed_positions_A": [[-0.01, 6.57, 7.88], [-2.17, 7.85, 7.1], [-2.16, 9.14, 9.44], [-4.32, 4.57, 9.57], [-4.32, 6.12, 11.71], [-2.16, 7.66, 11.67], [-2.16, 9.16, 13.85], [-4.32, 10.69, 13.85], [-4.32, 6.11, 16.01], [-2.16, 7.64, 16.01], [-2.16, 9.16, 18.17], [-4.32, 10.69, 18.17], [-4.32, 6.11, 20.34], [-2.16, 7.64, 20.34], [-2.16, 9.16, 22.5], [-4.32, 10.69, 22.5], [-4.32, 6.11, 24.64], [-2.17, 7.65, 24.66], [-2.24, 9.19, 26.82], [-4.33, 10.78, 27.03], [-4.32, 6.5, 28.34], [-2.19, 7.81, 29.12], [-4.33, 6.57, 7.88], [-6.49, 7.85, 7.1], [-6.48, 9.14, 9.44], [-4.32, 10.68, 9.57], [0.0, 0.01, 11.71], [-6.48, 7.66, 11.67], [-6.48, 9.16, 13.85], [0.0, 4.58, 13.85], [0.0, 0.0, 16.01], [-6.48, 7.64, 16.01], [2.16, 3.05, 18.17], [0.0, 4.58, 18.17], [0.0, 0.0, 20.34], [-6.48, 7.64, 20.34], [-6.48, 9.16, 22.5], [0.0, 4.58, 22.5], [-4.3, 12.17, 24.73], [-6.48, 7.64, 24.64], [2.21, 3.08, 26.77], [-0.01, 4.54, 26.8], [-8.54, 6.18, 29.36], [-6.44, 7.84, 29.01], [-0.01, 0.46, 7.88], [-2.17, 1.74, 7.1], [-2.16, 3.03, 9.44], [0.0, 4.57, 9.57], [0.0, 6.12, 11.71], [-2.16, 1.55, 11.67], [-2.16, 3.05, 13.85], [-4.32, 4.58, 13.85], [0.0, 6.11, 16.01], [2.16, 7.64, 16.01], [-2.16, 3.05, 18.17], [-4.32, 4.58, 18.17], [0.0, 6.11, 20.34], [2.16, 7.64, 20.34], [-2.16, 3.05, 22.5], [-4.32, 4.58, 22.5], [-0.01, 6.11, 24.65], [2.18, 7.6, 24.61], [-2.12, 2.89, 26.83], [-4.29, 4.46, 26.75], [0.04, 6.54, 28.49], [-2.14, 1.73, 29.21], [-0.23, 1.79, 50.13], [1.31, 7.01, 50.44], [-0.88, 3.92, 49.86], [1.46, 4.17, 49.74], [-0.79, 4.05, 47.69], [-0.69, 1.13, 47.47], [1.53, 4.28, 47.46], [0.91, 6.46, 47.17], [1.53, 4.27, 45.13], [-1.22, 3.44, 44.87], [0.94, 6.5, 44.87], [3.22, 6.69, 44.61], [0.98, 6.55, 42.58], [1.11, 3.68, 42.32], [3.26, 6.74, 42.32], [-1.66, 2.85, 42.06], [3.31, 6.78, 40.04], [0.55, 5.96, 39.77], [-1.61, 2.9, 39.77], [0.67, 3.09, 39.51], [-1.56, 2.95, 37.49], [2.88, 6.19, 37.23], [0.72, 3.14, 37.23], [0.12, 5.37, 36.96], [0.74, 3.18, 34.95], [-2.01, 2.38, 34.7], [0.11, 5.36, 34.68], [2.45, 5.57, 34.38], [0.17, 5.43, 32.39], [-2.56, 4.65, 31.53], [-0.37, 7.73, 32.27], [1.85, 7.75, 32.21], [-5.99, 5.86, 50.13], [-4.45, 11.09, 50.44], [-6.64, 7.99, 49.86], [-4.3, 8.24, 49.74], [-6.55, 8.12, 47.69], [-6.45, 5.2, 47.47], [-4.23, 8.35, 47.46], [-4.85, 10.53, 47.17], [-4.23, 8.34, 45.13], [-6.98, 7.52, 44.87], [-4.82, 10.57, 44.87], [-2.55, 10.76, 44.61], [-4.78, 10.62, 42.58], [-4.65, 7.75, 42.32], [-2.5, 10.81, 42.32], [-7.42, 6.93, 42.06], [-2.45, 10.86, 40.04], [-5.21, 10.03, 39.77], [-7.37, 6.98, 39.77], [-5.09, 7.16, 39.51], [-7.32, 7.02, 37.49], [-2.88, 10.27, 37.23], [-5.04, 7.21, 37.23], [-5.64, 9.44, 36.96], [-5.02, 7.25, 34.95], [-7.74, 6.48, 34.63], [-5.61, 9.46, 34.66], [-3.32, 9.68, 34.34], [-5.57, 9.53, 32.48], [0.3, 2.68, 31.86], [2.37, 5.61, 32.21], [-4.13, 11.68, 31.13], [-3.11, 3.82, 50.13], [-1.57, 9.05, 50.44], [-3.76, 5.96, 49.86], [-1.42, 6.21, 49.74], [-3.67, 6.08, 47.69], [-3.57, 3.17, 47.47], [-1.35, 6.31, 47.46], [-1.97, 8.49, 47.17], [-1.35, 6.31, 45.13], [-4.1, 5.48, 44.87], [-1.94, 8.54, 44.87], [0.34, 8.73, 44.61], [-1.9, 8.58, 42.58], [-1.77, 5.72, 42.32], [0.38, 8.77, 42.32], [-4.54, 4.89, 42.06], [0.43, 8.82, 40.04], [-2.33, 7.99, 39.77], [-4.49, 4.94, 39.77], [-2.21, 5.13, 39.51], [-4.44, 4.98, 37.49], [0.0, 8.23, 37.23], [-2.16, 5.18, 37.23], [-2.76, 7.4, 36.96], [-2.13, 5.22, 34.96], [-4.84, 4.38, 34.67], [-2.75, 7.4, 34.68], [-0.46, 7.59, 34.43], [-2.73, 7.46, 32.46], [-5.38, 6.6, 32.01], [-3.26, 9.57, 32.14], [-1.07, 9.82, 32.1]], "largest_force_eV_per_A": 0.062}, "notes_on_the_results": {"warnings": ["In the slab of RbHoO₂, the elements' potentials have shifted from the bulk's by amounts that differ by 0.27 eV, and their mean places its edges."]}, "run_times": ["structure search with the learned potential PET-MAD and D3 (162 atoms): 153 s on 16 vCPUs (Intel Xeon).", "r²SCAN+rVV10 potentials and edges of a bulk crystal in our DFT code, 2 runs (2 to 4 atoms): 4 to 5 s each on 16 vCPUs (AMD EPYC).", "HSE06 band edges of a bulk crystal in our DFT code (2 atoms): 8 s on 16 vCPUs (AMD EPYC).", "HSE06 band edges of a bulk crystal in our DFT code (4 atoms): 18 s on 16 vCPUs (AMD EPYC).", "r²SCAN+rVV10 relaxation of a slab in our DFT code, 3 runs (66 to 162 atoms): 67 to 1,025 s each on 16 vCPUs (Intel Xeon).", "r²SCAN+rVV10 single point of a slab in our DFT code, 3 runs (66 to 162 atoms): 60 to 492 s each on 16 vCPUs (Intel Xeon)."]}